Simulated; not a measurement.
{"title": "Ordered monolayers of R–PO(OH)₂ (R = 11-hydroxyundecyl) on bare Mo(110)", "method": "Plane-wave PAW DFT in VASP 6.6.1, at 0 K with no vibrations. rev-vdW-DF2 relaxed the structures, and r²SCAN+rVV10, optB88-vdW and BEEF-vdW are single points on those. The three vdW-DFs use VASP's recommended PAW datasets at 500 eV, and r²SCAN+rVV10 harder ones at 600 eV. The single points have real-space projectors, a dipole correction and on a metal a finer mesh of k-points than the relaxations. Smearing is Gaussian, of 0.15 eV on a metal and otherwise 0.03, and energies are extrapolated to none. At each density, rigid molecules with extended chains were packed from random starts, the learned potential PET-MAD-S with D3 relaxed and varied the best of those, and DFT relaxed the lowest few. The free molecule is the lowest of up to four conformers, with its chain extended. A second search on the potential began from the lowest arrangements of the heads and their protons that it had found with ethyl tails.", "known_errors": "This kind of calculation missed our marks against measured monolayers, each of which was compared at its measured density, or else at the one with the lowest energy per molecule. For 33 layers the change of work function was off by 0.5 to 0.6 eV (69 to 87%, by the functional), mostly too negative, which is about as poor as guessing one value. Only 8 of those were measured from a clean face, and there rev-vdW-DF2 was off by 0.4 eV (56%). The tilts of 22 were off by 23° (109%), mostly too large. The thicknesses of 13 were off by 18%, and the densities of 18 by 19%, both mostly too small. The energies are unchecked. A second, harder search of 55 random layers found a packing over 0.1 eV lower for 3 of them, by up to 0.3 eV (16%). It moved their changes of work function, which depend strongly on the packing, by about 0.14 eV (12%) on average, and by up to 1.6 eV. Finer k-points moved 16 layers' energies by at most 0.02 eV (0.3% on average). The layer is a perfect crystal with at most three molecules in its cell, on a flat face. So small a cell can space the heads unevenly, which overstates a layer's crowding. A real layer has disordered chains, domains and pinholes, and may rebuild the face, as thiolates do on Cu, Ag and Au by binding adatoms. The search started from the stated form of the head, with acidic protons free to move, so another form may be lower. No barrier to forming the layer, or to its falling apart, was calculated. The energies leave out the entropy that a gas loses on binding, and any solvent, so they don't by themselves say which density forms. ", "face": {"name": "bare Mo(110)", "made": "The slab was cut from the bulk crystal, with 4 atomic layers. The lowest 2 are held at the bulk's places. It keeps the lattice constants of r²SCAN+rVV10, and was relaxed again in each layer's own cell."}, "molecule": {"formula": "C₁₁H₂₅O₄P", "smiles": "OP(=O)(O)CCCCCCCCCCCO", "R": "11-hydroxyundecyl"}, "equation": "R–PO(OH)₂ → RPO₃H* + ½ H₂", "notation": "* marks what is on the face, and a negative energy is downhill from the clean face and the gas. A tilt is from the face's normal, and the thickness runs from the clean face's highest atom to each molecule's highest, both other than H, and is averaged over the cell's molecules. The change of work function is that of the vacuum level over the face, against that under the slab.", "layers": [{"molecules_per_nm²": 4.77, "area_per_molecule_Å²": 21.0, "molecules_in_the_cell": 1, "k_points": "9×10", "energy_of_the_equation_per_molecule_eV": {"rev-vdW-DF2": -3.78, "r²SCAN+rVV10": -4.05, "optB88-vdW": -4.28, "BEEF-vdW": -3.09}, "energy_per_area_in_rev-vdW-DF2_eV_per_nm²": -18.0, "change_of_work_function_eV": {"rev-vdW-DF2": -2.33, "r²SCAN+rVV10": -2.41, "optB88-vdW": -2.29, "BEEF-vdW": -2.14}, "work_function_of_the_clean_slab_eV": {"rev-vdW-DF2": 4.83, "r²SCAN+rVV10": 4.76, "optB88-vdW": 4.85, "BEEF-vdW": 4.79}, "tilt_of_each_tail_degrees": [33], "thickness_Å": 15.7, "gauche_bonds_within_the_cell's_tails": 0, "each_molecule's_bonds_to_the_face_Å": ["O–Mo 2.18, O–Mo 2.23, O–Mo 2.38"], "packings_relaxed_with_the_potential": 239, "DFT's_other_packings_above_it_eV_per_molecule": [0.01, 0.07, 0.15]}, {"molecules_per_nm²": 4.09, "area_per_molecule_Å²": 24.5, "molecules_in_the_cell": 2, "k_points": "4×9", "energy_of_the_equation_per_molecule_eV": {"rev-vdW-DF2": -3.65, "r²SCAN+rVV10": -3.89, "optB88-vdW": -4.17, "BEEF-vdW": -2.92}, "energy_per_area_in_rev-vdW-DF2_eV_per_nm²": -14.9, "change_of_work_function_eV": {"rev-vdW-DF2": -1.91, "r²SCAN+rVV10": -2.01, "optB88-vdW": -1.88, "BEEF-vdW": -1.78}, "work_function_of_the_clean_slab_eV": {"rev-vdW-DF2": 4.83, "r²SCAN+rVV10": 4.77, "optB88-vdW": 4.86, "BEEF-vdW": 4.8}, "tilt_of_each_tail_degrees": [46, 46], "thickness_Å": 13.6, "gauche_bonds_within_the_cell's_tails": 0, "each_molecule's_bonds_to_the_face_Å": ["O–Mo 2.22, O–Mo 2.23, O–Mo 2.46", "O–Mo 2.23, O–Mo 2.27, O–Mo 2.30"], "packings_relaxed_with_the_potential": 238, "DFT's_other_packings_above_it_eV_per_molecule": [0.01, 0.09]}, {"molecules_per_nm²": 3.58, "area_per_molecule_Å²": 28.0, "molecules_in_the_cell": 1, "k_points": "8×8", "energy_of_the_equation_per_molecule_eV": {"rev-vdW-DF2": -3.51, "r²SCAN+rVV10": -3.73, "optB88-vdW": -4.0, "BEEF-vdW": -2.9}, "energy_per_area_in_rev-vdW-DF2_eV_per_nm²": -12.5, "change_of_work_function_eV": {"rev-vdW-DF2": -2.49, "r²SCAN+rVV10": -2.6, "optB88-vdW": -2.46, "BEEF-vdW": -2.34}, "work_function_of_the_clean_slab_eV": {"rev-vdW-DF2": 4.86, "r²SCAN+rVV10": 4.76, "optB88-vdW": 4.85, "BEEF-vdW": 4.79}, "tilt_of_each_tail_degrees": [53], "thickness_Å": 12.3, "gauche_bonds_within_the_cell's_tails": 0, "each_molecule's_bonds_to_the_face_Å": ["O–Mo 2.17, O–Mo 2.21, O–Mo 2.48"], "packings_relaxed_with_the_potential": 237, "DFT's_other_packings_above_it_eV_per_molecule": [0.03, 0.09]}], "between_the_densities": {"molecules_per_nm²_with_the_lowest_energy_per_molecule": {"rev-vdW-DF2": 4.77, "r²SCAN+rVV10": 4.77, "optB88-vdW": 4.77, "BEEF-vdW": 4.77}, "one_density_is_within_0.05_eV_of_the_lowest_in_every_method": true, "energy_of_each_added_molecule_eV": {"from 3.58 to 4.09 per nm²": {"rev-vdW-DF2": -4.7, "r²SCAN+rVV10": -5.0, "optB88-vdW": -5.4, "BEEF-vdW": -3.1}, "from 4.09 to 4.77 per nm²": {"rev-vdW-DF2": -4.6, "r²SCAN+rVV10": -5.0, "optB88-vdW": -5.0, "BEEF-vdW": -4.1}}, "note": "An added molecule's energy is a small difference between two layers, which magnifies their errors several times."}, "structure_of_one_layer": {"molecules_per_nm²": 4.77, "cell_Å": [[0.908, 5.134, 0.0], [-3.63, 2.567, 0.0], [0.0, 0.0, 42.0]], "atoms_Å": ["Mo -2.72 3.85 1.00 held", "Mo -1.82 5.13 3.22 held", "Mo -1.81 1.28 5.44", "Mo -0.91 2.58 7.65", "Mo 0.00 3.85 1.00 held", "Mo 0.00 0.00 3.22 held", "Mo -2.73 3.85 5.45", "Mo -1.81 5.13 7.60", "Mo -1.82 1.28 1.00 held", "Mo -0.91 2.57 3.22 held", "Mo 0.00 3.85 5.46", "Mo 0.00 -0.01 7.60", "O -4.39 5.22 9.83", "P -3.12 5.89 10.34", "O -1.82 5.28 9.83", "O -3.00 7.47 9.95", "C -3.16 5.90 12.14", "C -1.99 6.65 12.79", "C -2.19 6.83 14.30", "C -1.09 7.65 14.97", "C -1.35 7.90 16.46", "C -0.26 8.74 17.13", "C -0.55 9.03 18.61", "C 0.54 9.88 19.28", "C 0.25 10.20 20.75", "C 1.29 11.13 21.36", "C 0.97 11.52 22.80", "O 1.83 12.56 23.30", "H -3.93 7.90 10.03", "H -3.20 4.84 12.47", "H -4.12 6.35 12.43", "H -1.89 7.64 12.31", "H -1.04 6.13 12.59", "H -3.17 7.32 14.48", "H -2.27 5.84 14.79", "H -0.99 8.62 14.45", "H -0.12 7.14 14.84", "H -2.33 8.40 16.58", "H -1.45 6.93 16.99", "H 0.71 8.23 17.04", "H -0.15 9.70 16.59", "H -1.52 9.54 18.70", "H -0.66 8.07 19.16", "H 1.51 9.36 19.19", "H 0.65 10.83 18.72", "H -0.75 10.66 20.84", "H 0.21 9.26 21.33", "H 1.36 12.06 20.76", "H 2.30 10.67 21.31", "H 1.01 10.63 23.46", "H -0.05 11.93 22.86", "H 2.71 12.17 23.50"]}, "run_times": ["rev-vdW-DF2 relaxation of a molecule in VASP, with the learned potential PET-MAD-S choosing the steps, 4 runs (41 atoms): 391 to 635 s each on 32 vCPUs (AMD EPYC).", "single points of a molecule in VASP, in rev-vdW-DF2, optB88-vdW, BEEF-vdW (41 atoms): 490 s on 32 vCPUs (AMD EPYC).", "single points of a molecule in VASP, in r²SCAN+rVV10 (41 atoms): 431 s on 32 vCPUs (AMD EPYC).", "rev-vdW-DF2 relaxation of a molecule in VASP, with the learned potential PET-MAD-S choosing the steps (2 atoms): 160 s on 8 vCPUs (AMD EPYC).", "single points of a molecule in VASP, in rev-vdW-DF2, optB88-vdW, BEEF-vdW (2 atoms): 206 s on 8 vCPUs (AMD EPYC).", "single points of a molecule in VASP, in r²SCAN+rVV10 (2 atoms): 183 s on 8 vCPUs (AMD EPYC).", "search over packings with the learned potential PET-MAD-S and D3, 12 runs (24 to 56 atoms): 127 to 854 s each on 16 vCPUs (AMD EPYC, Intel Xeon).", "rev-vdW-DF2 relaxation in VASP, with the learned potential PET-MAD-S choosing the steps, 10 runs (52 to 108 atoms): 907 to 3,773 s each on 32 vCPUs (AMD EPYC, Intel Xeon).", "rev-vdW-DF2 relaxation in VASP, with the learned potential PET-MAD-S choosing the steps, 7 runs (12 to 28 atoms): 683 to 2,681 s each on 16 vCPUs (AMD EPYC, Intel Xeon).", "single points in VASP, in rev-vdW-DF2, optB88-vdW, BEEF-vdW, 4 runs (52 to 108 atoms): 1,592 to 3,813 s each on 32 vCPUs (AMD EPYC, Intel Xeon).", "single points in VASP, in r²SCAN+rVV10, 6 runs (12 to 108 atoms): 1,374 to 9,759 s each on 32 vCPUs (AMD EPYC, Intel Xeon).", "single points in VASP, in rev-vdW-DF2, with spin, 3 runs (52 to 108 atoms): 812 to 956 s each on 32 vCPUs (AMD EPYC).", "single points in VASP, in rev-vdW-DF2, optB88-vdW, BEEF-vdW, 4 runs (12 to 28 atoms): 2,645 to 5,576 s each on 16 vCPUs (AMD EPYC).", "search over packings with the learned potential PET-MAD-S and D3, 6 runs (52 to 108 atoms): 404 to 910 s each on 32 vCPUs (AMD EPYC)."]}